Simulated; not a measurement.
{"formula": "FrCuCm2S4", "space_group": "Cmcm", "property": "orbital make-up of the electronic states", "method": {"name": "r²SCAN+rVV10, with Löwdin's projections of the states", "program": "our DFT code", "known_error": "In our tests on 61 crystals, our DFT code and VASP agreed within 0.05 eV on a centre and 1 point on a share nine times in ten, but another choice of orbitals often changes a share by 10 to 60% of itself, and typically moves a centre by 0.1 eV, or by 0.3 for an early metal's d and 0.7 for a metal's p."}, "notes": ["Our DFT code projects the states on free atoms' orbitals, made orthogonal by Löwdin's method, and our own script averages over energy, so counts and shares are approximate.", "A shell's centre is the mean energy of the middle 80% of its filled states, over all its element's atoms, and its marks are the means around their 10% and 90% points. Its count includes its share of the bonds, so a formally empty shell has one too.", "Energies are from the valence-band top, and states are counted down to −12 eV, or −17 for Cm 6d and S 3p. A shell may have gaps between its marks, so its centre is a mean and needn't be a level. Weight in a distant band can pull a mark far out, and the centre too.", "In reality the 5f states of Cm are much changed by spin–orbit coupling and by correlation, which are left out, so their figures are only a rough guide.", "The shares of the highest filled and the lowest empty state are means over any states that are degenerate with them. Those within 0.3 eV can differ, since a flatter band nearby can outweigh that state.", "The rest of the states lies in shells that aren't named, such as most elements' outer s, or in no orbital, as between the atoms. Most metals' empty p shells aren't projected on, so their neighbours' counts and shares take in part of that weight.", "The d shell of Cm is wide enough to take in part of the neighbours' states, so its weight in the filled states can be too high.", "The remaining notes are on the crystal's structure and ground state.", "Nearly all the compounds of Cm and Fr from which the hull is built are copies of like elements' compounds, so a missing competing phase is likelier than usual.", "The gap in r²SCAN+rVV10 is typically 20 to 30% too narrow, by our tests.", "r²SCAN+rVV10 can choose the wrong magnetic order, or give one to a crystal that really has none."], "values": {"filled_shells": {"Cu 3d": {"electrons_per_atom": 9.7, "centre_eV": -1.77, "lower_mark_eV": -3.5, "upper_mark_eV": -0.5}, "Cm 6d": {"electrons_per_atom": 1.9, "centre_eV": null, "lower_mark_eV": null, "upper_mark_eV": -1.5}, "Cm 5f": {"electrons_per_atom": 7.1, "centre_eV": -2.98, "lower_mark_eV": -3.5, "upper_mark_eV": -2.2}, "S 3p": {"electrons_per_atom": 4.8, "centre_eV": -2.88, "lower_mark_eV": -4.5, "upper_mark_eV": -1.0}}, "shares_within_0.3_eV_of_the_valence_band_top_percent": {"S 3p": 46, "Cu 3d": 43, "Cm 5f": 5, "Cm 6d": 2, "the rest": 4}, "shares_within_0.3_eV_of_the_conduction_band_bottom_percent": {"Cm 6d": 66, "Cm 5f": 14, "S 3p": 9, "Cu 3d": 1, "the rest": 10}, "shares_of_the_highest_filled_state_percent": {"S 3p": 48, "Cu 3d": 40, "Cm 5f": 4, "Cm 6d": 2, "the rest": 6}, "shares_of_the_lowest_empty_state_percent": {"Cm 6d": 69, "S 3p": 8, "Cm 5f": 5, "Cu 3d": 3, "the rest": 14}}, "structure": {"cell": {"a": 4.054, "b": 14.336, "c": 13.963}, "sites": [["Fr", "4c", 0, 0.1031, 0.25], ["Cu", "4c", 0, 0.8295, 0.25], ["Cm", "8f", 0, 0.3661, 0.0595], ["S", "4a", 0, 0, 0], ["S", "4c", 0, 0.4124, 0.25], ["S", "8f", 0, 0.2555, 0.6072]], "relaxed_in": "r²SCAN+rVV10", "starting_structure": "a guess, made by putting other elements into another crystal's structure, with its cell estimated from like compounds, by learned potentials and a fit to DFT's volumes"}, "ground_state": {"method": "r²SCAN+rVV10", "program": "our DFT code", "energy_above_hull_meV_per_atom": 0, "magnetic_order": "antiferromagnetic"}, "notes_on_the_results": {"notes": ["Part of Cm 6d lies far down, among the s bands, which pull its lower mark down to −12.6 eV, and can pull its centre too, which comes out at −4.43 eV, so neither is given as a value."]}, "run_times": {"this_property": ["Our DFT code, r²SCAN+rVV10 single point with density of states (16 atoms, 147 k-points, 784-point k-mesh for the density of states, spin-polarised): 6.5 min on 16 vCPUs (Intel Xeon)."]}}